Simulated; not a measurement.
{"subject": "Diffusion of Ir's own atoms along the coincidence interface of Ir(111) with β-Si3N4(0001)", "series": ["Solutes and the host's own atoms diffusing along the coincidence interface of Ir(111) with β-Si3N4(0001), in which the moving element changes", "Diffusion of the host's own atoms along interfaces of Ir (fcc), in which the liner or cap changes"], "method": "Plane-wave PAW r²SCAN, at a cutoff of 570 eV, with no spin–orbit coupling, zero-point energy, tunnelling or entropy. The periodic cell has 293 sites and one defect, 13.6 Å from its images. Its size is fixed, as are the atoms at its second interface, 10.9 Å away through the Ir and 12.0 Å on the other side. The perfect crystal's cell has 108 sites, and meshes that are about as dense. A learned potential proposed the defect's forms and the hops between them, some of several atoms at once, from 4.4 Å into the Ir, where heights are negative, to 1.0 Å beyond the interface. An optimiser of ours then relaxed on r²SCAN's forces the forms that might be lowest, and the forms and saddles of the lowest routes, aiming at 0.03 eV/Å, on 2 k-points and with a Gaussian smearing of 0.25 eV. Those runs had no spin. For some lesser hop it found only a path that stays under the route's top, and no saddle. Hops in which atoms pass from site to site in a ring round the cell were left out. Each relaxed hop was traced from end to end, in steps that move no atom by more than about 1 Å, so a short one may have no points but its ends and its top. No frequencies were calculated. Each energy is a single point on 16 k-points, with a search for lower electronic states, extrapolated from a smearing of 0.15 eV. There the program solves a few k-points and interpolates to the rest, and the search's trials take a coarser mesh. The other methods are such single points on r²SCAN's deciding structures, on 16 k-points, scaled to their own volume of Ir: PBEsol (480 eV, lengths × 0.9959) and RPBE (480 eV, lengths × 1.011). Lengths, charges and moments are r²SCAN's. A route is a chain of hops that carries the defect on without end, at least partly along the named direction, and its migration barrier is its highest point over that defect's lowest form. An activation energy adds the cost of forming that defect, with the host's atoms taken from or given to the perfect crystal.", "known_errors": "In random cases without a gap, a second search, twice as hard and on another potential, changed the easiest direction's value by 0.03 eV on average (2% of the mean value), and by over 0.1 eV in 4 of 32, and the other direction's by 0.02 eV on average (1% of the mean value), and by over 0.1 eV in 3 of 32. In tests, mostly of metals' grain boundaries, a new search in a cell of about twice the area changed the easiest direction's value by 0.15 eV on average (8% of the mean value), and by over 0.1 eV in 7 of 12, and the other direction's by 0.13 eV on average (6% of the mean value), and by over 0.1 eV in 3 of 11. One ordered boundary or interface at 0 K isn't a real one, which is more disordered and has many routes.", "lab_check": "This sort missed its lab check, of activation energies along wires' interfaces. Differences between liners or caps were off by 0.39 eV, or 128% of their measured size. Real liners and caps are often amorphous, and ours are crystals.", "clean_interface": {"method": "r²SCAN", "surface_cells_of_wire_and_partner": [25, 3], "angle_between_their_shortest_lattice_vectors_deg": 30.0, "wire_strain_percent": 0, "partner_principal_strains_percent": [3.2, 3.2], "wire_thickness_A": 10.9, "partner_thickness_A": 12.0, "wire_atoms_in_a_full_layer": 25, "wire_atoms_added_at_the_interface": 0, "wires_outer_layers": [{"atoms": 25, "spacing_from_the_partners_first_layer_A": 2.03}], "pairs_across_the_interface": {"Ir-N": {"shortest_A": 2.04, "within_2.54_A": {"pairs_per_nm2": 9.4, "mean_A": 2.15}}, "Ir-Si": {"shortest_A": 2.26, "within_3.02_A": {"pairs_per_nm2": 13.7, "mean_A": 2.55}}}, "work_of_parting_one_layer_within_the_wire_J_m2": 4.24, "found_by": "learned potentials' searches over translations and the number of the wire's atoms, with the lowest forms relaxed in r²SCAN. The orientation and termination were chosen, and the interface was kept sharp."}, "in_the_perfect_crystal": [{"defect": "the Ir vacancy", "searched": {"PET-MAD": {"starts": 5, "forms": 1, "paths": 1}, "r²SCAN": {"forms": 1, "paths": 1}}, "forms": [{"form": "A", "emptiest_Ir_site_before_it_was_emptied": {"neighbours_A": {"Ir": [2.72, 2.72, 2.72, 2.72, 2.72, 2.72, 2.72, 2.72, 2.72, 2.72, 2.72, 2.72]}, "next_atom_beyond_those_A": 3.84, "Voronoi_volume_A3": 14.2}, "nearest_atom_to_that_site_now_A": 2.68, "over_the_lowest_form_eV": {"r²SCAN": 0.0}}], "formation_energy_eV": {"r²SCAN": 1.67, "PBEsol": 1.91, "RPBE": 1.58}, "main_hops": [{"hop": 1, "between_forms": ["A", "A"], "atoms_that_move_A": [["Ir", 2.64]], "Ir_at_the_top": {"neighbours_A": {"Ir": [2.49, 2.49, 2.49, 2.49, 2.9, 2.9, 2.9, 2.91]}, "next_atom_beyond_those_A": 3.6, "Voronoi_volume_A3": 17.7, "Bader_charge_e": 0.09}, "top_over_its_two_ends_eV": {"r²SCAN": [2.66, 2.66]}, "top_over_the_lowest_form_eV": {"r²SCAN": 2.66}}], "lowest_route_in_any_direction": {"hops_in_a_repeat": 1, "repeat_A": 2.72, "highest_hop": 1, "migration_barrier_eV": {"r²SCAN": 2.66, "PBEsol": 2.8, "RPBE": 2.49}}}, {"defect": "the Ir interstitial", "searched": {"PET-MAD": {"starts": 36, "forms": 2, "paths": 62}, "r²SCAN": {"forms": 2, "paths": 1}}, "forms": [{"form": "A", "Ir_atom_farthest_off_a_site": {"neighbours_A": {"Ir": [2.2, 2.39, 2.39, 2.4, 2.4, 2.76, 2.89, 2.91, 2.91, 2.93]}, "next_atom_beyond_those_A": 3.8, "Voronoi_volume_A3": 12.7, "from_the_nearest_Ir_site_A": 1.1, "Bader_charge_e": -0.03}, "host_atoms_well_off_their_sites": 2, "over_the_lowest_form_eV": {"r²SCAN": 0.0}}, {"form": "B", "Ir_atom_farthest_off_a_site": {"neighbours_A": {"Ir": [2.22, 2.22, 2.22, 2.22]}, "next_atom_beyond_those_A": 3.19, "Voronoi_volume_A3": 13.6, "from_the_nearest_Ir_site_A": 1.66, "Bader_charge_e": 0.2}, "host_atoms_well_off_their_sites": 1, "over_the_lowest_form_eV": {"r²SCAN": 1.78}}], "formation_energy_eV": {"r²SCAN": 9.38, "PBEsol": 9.79, "RPBE": 8.62}, "main_hops": [{"hop": 1, "between_forms": ["A", "A"], "atoms_that_move_A": [["Ir", 1.17], ["Ir", 0.82], ["Ir", 0.81]], "Ir_at_the_top": {"neighbours_A": {"Ir": [2.23, 2.32, 2.36, 2.36, 2.41, 2.56]}, "next_atom_beyond_those_A": 2.98, "Voronoi_volume_A3": 12.6, "Bader_charge_e": 0.02}, "top_over_its_two_ends_eV": {"r²SCAN": [0.09, 0.09]}, "top_over_the_lowest_form_eV": {"r²SCAN": 0.09}}], "lowest_route_in_any_direction": {"hops_in_a_repeat": 2, "repeat_A": 3.84, "highest_hop": 1, "migration_barrier_eV": {"r²SCAN": 0.09, "PBEsol": 0.12, "RPBE": 0.1}}}], "at_the_interface": [{"defect": "the Ir vacancy", "searched": {"PET-MAD": {"starts": 82, "paths": 715}, "r²SCAN": {"paths": 11, "further_tops_looked_at": 13}}, "formation_energy_eV": {"r²SCAN": 0.29, "PBEsol": 0.22, "RPBE": 0.25}, "main_hops": [{"hop": 1, "between_forms": ["K", "N"], "atoms_that_move_A": [["Ir", 2.69], ["Si", 1.23]], "Ir_at_the_top": {"height_A": -1.03, "neighbours_A": {"N": [2.1], "Si": [2.48, 2.69], "Ir": [2.52, 2.52, 2.63, 2.78]}, "next_atom_beyond_those_A": 2.94, "Voronoi_volume_A3": 15.7, "Bader_charge_e": -0.09}, "top_over_its_two_ends_eV": {"r²SCAN": [1.32, 0.9]}, "top_over_the_lowest_form_eV": {"r²SCAN": 2.13}}, {"hop": 2, "between_forms": ["M", "J"], "atoms_that_move_A": [["Ir", 2.19]], "Ir_at_the_top": {"height_A": -0.74, "neighbours_A": {"N": [1.94]}, "next_atom_beyond_those_A": 2.39, "Voronoi_volume_A3": 19.1, "Bader_charge_e": 0.37, "moment_muB": 0.62}, "top_over_its_two_ends_eV": {"r²SCAN": [1.04, 1.45]}, "top_over_the_lowest_form_eV": {"r²SCAN": 2.23}}, {"hop": 3, "between_forms": ["A", "I"], "atoms_that_move_A": [["Ir", 2.66]], "Ir_at_the_top": {"height_A": -1.2, "neighbours_A": {"Si": [2.3], "Ir": [2.41, 2.46, 2.61, 2.66, 2.87], "N": [2.81]}, "next_atom_beyond_those_A": 3.41, "Voronoi_volume_A3": 18.1, "Bader_charge_e": -0.51}, "top_over_its_two_ends_eV": {"r²SCAN": [2.26, 1.6]}, "top_over_the_lowest_form_eV": {"r²SCAN": 2.26}}, {"hop": 4, "between_forms": ["K", "L"], "atoms_that_move_A": [["Ir", 2.59]], "Ir_at_the_top": {"height_A": -1.05, "neighbours_A": {"N": [2.12], "Si": [2.38], "Ir": [2.49, 2.55, 2.61]}, "next_atom_beyond_those_A": 2.84, "Voronoi_volume_A3": 16.7, "Bader_charge_e": -0.1}, "top_over_its_two_ends_eV": {"r²SCAN": [1.63, 1.5]}, "top_over_the_lowest_form_eV": {"r²SCAN": 2.44}}], "lowest_route_along_[-101]": {"hops_in_a_repeat": 11, "repeat_A": {"[-101]": 6.8, "[1-21]": 11.77}, "highest_hop": 4, "migration_barrier_eV": {"r²SCAN": 2.44, "PBEsol": 2.78, "RPBE": 2.21}}, "lowest_route_along_[1-21]": {"hops_in_a_repeat": 11, "repeat_A": {"[-101]": 6.8, "[1-21]": 11.77}, "highest_hop": 4, "migration_barrier_eV": {"r²SCAN": 2.44, "PBEsol": 2.78, "RPBE": 2.21}}}, {"defect": "the Ir interstitial", "searched": {"PET-MAD": {"starts": 284, "paths": 439}, "r²SCAN": {"paths": 10, "further_tops_looked_at": 3}}, "formation_energy_eV": {"r²SCAN": 0.81, "PBEsol": 0.74, "RPBE": 0.84}, "main_hops": [{"hop": 1, "between_forms": ["M", "H"], "atoms_that_move_A": [["Ir", 1.6]], "Ir_at_the_top": {"height_A": 0.86, "neighbours_A": {"N": [1.93, 2.35, 2.4], "Si": [2.26], "Ir": [2.55, 2.56]}, "next_atom_beyond_those_A": 2.65, "Voronoi_volume_A3": 13.1, "Bader_charge_e": 0.17}, "top_over_its_two_ends_eV": {"r²SCAN": [0.98, 1.9]}, "top_over_the_lowest_form_eV": {"r²SCAN": 3.28}}, {"hop": 2, "between_forms": ["L", "O"], "atoms_that_move_A": [["Ir", 1.64]], "Ir_at_the_top": {"height_A": 0.53, "neighbours_A": {"N": [2.03, 2.03]}, "next_atom_beyond_those_A": 2.24, "Voronoi_volume_A3": 12.3, "Bader_charge_e": 0.44}, "top_over_its_two_ends_eV": {"r²SCAN": [1.05, 0.61]}, "top_over_the_lowest_form_eV": {"r²SCAN": 3.3}}, {"hop": 3, "between_forms": ["J", "N"], "atoms_that_move_A": [["Ir", 2.34], ["Ir", 2.18], ["Ir", 2.02]], "Ir_at_the_top": {"height_A": -1.15, "neighbours_A": {"Ir": [2.37, 2.43, 2.49, 2.51, 2.62, 2.7, 2.92], "Si": [2.4]}, "next_atom_beyond_those_A": 3.03, "Voronoi_volume_A3": 14.3, "Bader_charge_e": -0.33}, "top_over_its_two_ends_eV": {"r²SCAN": [2.29, 1.5]}, "top_over_the_lowest_form_eV": {"r²SCAN": 3.84}}, {"hop": 4, "between_forms": ["K", "I"], "atoms_that_move_A": [["Ir", 3.18]], "Ir_at_the_top": {"height_A": 0.57, "neighbours_A": {"N": [1.98, 2.24], "Si": [2.22, 2.37], "Ir": [2.35, 2.48, 2.66]}, "next_atom_beyond_those_A": 3.05, "Voronoi_volume_A3": 13.4, "Bader_charge_e": -0.25}, "top_over_its_two_ends_eV": {"r²SCAN": [2.05, 2.51]}, "top_over_the_lowest_form_eV": {"r²SCAN": 3.98}}], "lowest_route_along_[-101]": {"hops_in_a_repeat": 11, "repeat_A": {"[-101]": 6.8, "[1-21]": 11.77}, "highest_hop": 4, "migration_barrier_eV": {"r²SCAN": 3.98, "PBEsol": 4.19, "RPBE": 3.64}}, "lowest_route_along_[1-21]": {"hops_in_a_repeat": 11, "repeat_A": {"[-101]": 6.8, "[1-21]": 11.77}, "highest_hop": 4, "migration_barrier_eV": {"r²SCAN": 3.98, "PBEsol": 4.19, "RPBE": 3.64}}}], "result": {"in the perfect crystal": {"carried_in_r²SCAN_by": "the Ir vacancy", "activation_energy_eV": {"r²SCAN": 4.33, "PBEsol": 4.71, "RPBE": 4.07}}, "along [-101]": {"carried_in_r²SCAN_by": "the Ir vacancy", "activation_energy_eV": {"r²SCAN": 2.73, "PBEsol": 3.0, "RPBE": 2.46}}, "along [1-21]": {"carried_in_r²SCAN_by": "the Ir vacancy", "activation_energy_eV": {"r²SCAN": 2.73, "PBEsol": 3.0, "RPBE": 2.46}}, "log10_rates": {"about": "The common logarithm of (kT/h) exp(−E/kT), per second, with that activation energy as E. The prefactor is assumed, and entropies and correlation are left out, so it may be off by a few powers of ten.", "at_100_C": {"perfect crystal": {"r²SCAN": -45.6, "PBEsol": -50.7, "RPBE": -42.1, "spread": 8.6}}, "at_400_C": {"perfect crystal": {"r²SCAN": -19.3, "PBEsol": -22.1, "RPBE": -17.3, "spread": 4.8}}}}, "structures": {"of": "the Ir vacancy, at the interface, relaxed in r²SCAN", "cell_A": [[13.5935, 0.0, 0.0], [-6.7967, 11.7723, 0.0], [-0.6622, -0.2067, 22.9038]], "interface_at_z_A": 11.45, "symbols": "Si Si Si N N N N Si Si Si N N N N Si Si Si N N N N Si Si Si N N N N Si Si Si N N N N Si Si Si N N N N Ir Ir Ir Ir Ir Ir Ir Ir Ir Ir Ir Ir Ir Ir Ir Ir Ir Ir Ir Ir Ir Ir Ir Ir Ir Si Si Si N N N N Si Si Si N N N N Si Si Si N N N N Si Si Si N N N N Si Si Si N N N N Si Si Si N N N N Si Si Si N N N N Si Si Si N N N N Si Si Si N N N N Si Si Si N N N N Si Si Si N N N N Si Si Si N N N N Si Si Si N N N N Si Si Si N N N N Si Si Si N N N N Si Si Si N N N N Si Si Si N N N N Si Si Si N N N N Ir Ir Ir Ir Ir Ir Ir Ir Ir Ir Ir Ir Ir Ir Ir Ir Ir Ir Ir Ir Ir Ir Ir Ir Ir Ir Ir Ir Ir Ir Ir Ir Ir Ir Ir Ir Ir Ir Ir Ir Ir Ir Ir Ir Ir Ir Ir Ir Ir Ir Ir Ir Ir Ir Ir Ir Ir Ir Ir Ir Ir Ir Ir Ir Ir Ir Ir Ir Ir Ir Ir Ir Ir Ir Ir Ir Ir Ir Ir Ir Ir Ir Ir Ir Ir Ir Ir Ir Ir Ir Ir Ir Ir Ir Ir Ir Ir Ir Ir", "lowest_form_A": [[5.61, 6.45, 21.14], [5.18, 9.52, 21.12], [2.74, 7.61, 21.11], [4.51, 7.86, 21.19], [11.26, 1.14, 21.0], [6.98, 1.46, 20.96], [1.95, 9.21, 21.02], [-1.27, 10.36, 20.98], [5.24, 1.58, 21.0], [2.8, -0.15, 21.0], [4.52, 0.0, 20.96], [4.64, 4.96, 21.06], [0.15, 5.29, 21.01], [2.03, 1.41, 20.97], [-1.24, 2.53, 21.11], [-1.59, 5.54, 21.11], [9.57, 3.73, 21.11], [-2.28, 3.93, 21.22], [-2.25, 8.92, 20.96], [6.96, 9.41, 21.05], [8.92, 5.37, 21.01], [7.89, 1.44, 22.43], [1.34, 10.04, 22.41], [10.64, 0.28, 22.38], [8.87, -0.08, 22.37], [2.16, 6.59, 22.36], [6.79, 6.45, 22.38], [4.59, 10.53, 22.36], [1.22, 5.18, 22.38], [1.6, 2.21, 22.44], [4.23, 4.0, 22.45], [2.43, 3.82, 22.38], [-4.42, 10.78, 22.41], [-0.33, 10.41, 22.4], [4.72, 2.36, 22.41], [-5.6, 9.54, 22.44], [8.48, 6.34, 22.39], [-2.73, 8.15, 22.43], [-4.55, 8.06, 22.38], [9.01, 2.8, 22.5], [-0.15, 2.51, 22.5], [-2.12, 6.49, 22.5], [-5.7, 11.15, 1.58], [-0.18, 1.79, 1.44], [-1.62, 4.13, 1.64], [-2.97, 6.34, 1.38], [-4.31, 8.73, 1.58], [-3.0, 11.2, 1.44], [2.47, 1.74, 1.69], [0.95, 4.2, 1.37], [-0.32, 6.56, 1.46], [-1.6, 8.89, 1.68], [-0.25, 11.19, 1.43], [5.17, 1.8, 1.44], [3.69, 4.16, 1.59], [2.48, 6.6, 1.52], [1.13, 8.88, 1.57], [2.54, 11.29, 1.57], [7.84, 1.79, 1.68], [6.49, 4.16, 1.58], [5.15, 6.51, 1.66], [3.84, 8.86, 1.64], [5.26, 11.12, 1.53], [10.74, 1.87, 1.39], [9.22, 4.05, 1.47], [7.77, 6.46, 1.53], [6.52, 8.82, 1.66], [5.83, 6.32, 12.47], [5.26, 9.52, 12.43], [3.25, 6.9, 12.5], [4.8, 7.82, 12.47], [11.61, 1.08, 12.5], [6.89, 1.38, 12.48], [2.17, 9.66, 12.0], [-1.04, 10.34, 12.2], [5.23, 1.78, 12.38], [-4.04, 11.5, 12.41], [4.53, 0.06, 12.28], [4.3, 5.4, 12.64], [0.2, 5.4, 12.51], [1.87, 1.22, 12.49], [-1.13, 2.56, 12.49], [-1.52, 5.5, 12.48], [9.42, 3.76, 12.46], [-2.36, 3.85, 12.51], [-2.1, 8.9, 12.28], [7.04, 9.29, 12.34], [9.03, 5.41, 12.51], [8.01, 1.42, 13.78], [1.62, 10.22, 13.67], [10.9, 0.21, 13.78], [9.13, 0.05, 13.7], [2.28, 6.74, 13.91], [6.7, 6.36, 13.94], [4.79, 10.36, 13.87], [1.2, 5.32, 13.86], [1.54, 2.27, 13.81], [3.96, 4.16, 13.86], [2.25, 3.9, 13.76], [-4.47, 10.68, 13.88], [-0.16, 10.32, 13.74], [4.73, 2.59, 13.84], [-5.52, 9.3, 13.78], [8.46, 6.28, 13.86], [-2.69, 8.07, 13.72], [-4.46, 7.9, 13.74], [8.99, 2.88, 13.88], [-0.18, 2.58, 13.93], [-2.03, 6.43, 13.86], [5.61, 6.4, 15.32], [5.29, 9.47, 15.28], [2.78, 7.68, 15.27], [4.56, 7.84, 15.24], [11.36, 1.05, 15.27], [7.03, 1.45, 15.25], [2.07, 9.31, 15.16], [-1.18, 10.34, 15.19], [5.27, 1.65, 15.25], [-4.0, 11.6, 15.27], [4.57, 0.02, 15.18], [4.55, 4.98, 15.31], [0.22, 5.38, 15.31], [2.05, 1.44, 15.27], [-1.21, 2.51, 15.32], [-1.54, 5.56, 15.3], [9.56, 3.75, 15.3], [-2.26, 3.94, 15.27], [-2.21, 8.9, 15.21], [7.05, 9.3, 15.24], [8.89, 5.38, 15.31], [8.03, 1.44, 16.69], [1.56, 10.16, 16.64], [10.84, 0.19, 16.7], [9.08, 0.01, 16.67], [2.25, 6.84, 16.72], [6.59, 6.4, 16.76], [4.78, 10.34, 16.72], [1.23, 5.39, 16.73], [1.55, 2.32, 16.71], [4.04, 4.12, 16.74], [2.27, 3.94, 16.71], [-4.53, 10.74, 16.7], [-0.21, 10.32, 16.65], [4.78, 2.51, 16.7], [-5.56, 9.3, 16.7], [8.36, 6.24, 16.73], [-2.75, 8.05, 16.66], [-4.51, 7.86, 16.69], [9.06, 2.9, 16.74], [-0.22, 2.49, 16.76], [-2.02, 6.43, 16.73], [5.58, 6.43, 18.2], [5.25, 9.48, 18.18], [2.77, 7.68, 18.17], [4.53, 7.86, 18.19], [11.34, 1.04, 18.15], [7.03, 1.46, 18.13], [2.03, 9.3, 18.11], [-1.21, 10.34, 18.1], [5.26, 1.63, 18.13], [-4.03, 11.6, 18.14], [4.54, 0.01, 18.1], [4.55, 4.98, 18.18], [0.23, 5.4, 18.16], [2.03, 1.45, 18.15], [-1.22, 2.5, 18.19], [-1.54, 5.56, 18.18], [9.56, 3.75, 18.19], [-2.26, 3.94, 18.2], [-2.24, 8.89, 18.11], [7.02, 9.32, 18.15], [8.83, 5.37, 18.17], [8.02, 1.45, 19.57], [1.53, 10.14, 19.57], [10.83, 0.2, 19.58], [9.06, 0.0, 19.61], [2.26, 6.81, 19.61], [6.57, 6.43, 19.64], [4.74, 10.35, 19.61], [1.21, 5.38, 19.6], [1.53, 2.32, 19.58], [4.05, 4.12, 19.62], [2.26, 3.94, 19.64], [-4.54, 10.74, 19.57], [-0.23, 10.33, 19.55], [4.76, 2.5, 19.57], [-5.6, 9.31, 19.6], [8.33, 6.23, 19.6], [-2.77, 8.04, 19.56], [-4.55, 7.86, 19.62], [9.05, 2.9, 19.63], [-0.24, 2.48, 19.64], [-2.04, 6.42, 19.63], [-4.34, 10.39, 3.75], [1.07, 0.99, 3.81], [-0.28, 3.34, 3.79], [-1.63, 5.71, 3.81], [-2.98, 8.03, 3.82], [-1.64, 10.46, 3.76], [3.85, 0.97, 3.75], [2.42, 3.34, 3.83], [1.06, 5.7, 3.65], [-0.26, 8.05, 3.78], [1.09, 10.44, 3.75], [6.49, 0.97, 3.75], [5.14, 3.34, 3.75], [3.76, 5.71, 3.78], [2.42, 8.08, 3.78], [3.82, 10.45, 3.77], [9.24, 1.02, 3.84], [7.89, 3.36, 3.79], [6.52, 5.68, 3.79], [5.16, 8.06, 3.83], [6.54, 10.42, 3.8], [11.96, 1.02, 3.65], [10.61, 3.36, 3.81], [9.27, 5.69, 3.65], [7.9, 8.03, 3.77], [-3.01, 9.62, 5.98], [2.42, 0.21, 6.0], [1.06, 2.56, 6.0], [-0.26, 4.91, 5.98], [-1.63, 7.27, 6.0], [-0.29, 9.63, 6.0], [5.15, 0.2, 6.02], [3.79, 2.55, 5.99], [2.43, 4.93, 5.97], [1.1, 7.28, 6.0], [2.42, 9.64, 5.99], [7.86, 0.21, 5.99], [6.52, 2.56, 5.98], [5.14, 4.9, 5.98], [3.77, 7.28, 6.02], [5.15, 9.63, 6.03], [10.61, 0.2, 6.0], [9.24, 2.58, 6.01], [7.87, 4.93, 5.99], [6.51, 7.26, 6.02], [-5.72, 9.63, 5.98], [-0.3, 0.21, 6.01], [-1.65, 2.54, 5.98], [-3.01, 4.93, 5.99], [-4.38, 7.26, 5.96], [-1.66, 8.88, 8.22], [-2.99, 11.17, 8.18], [2.45, 1.76, 8.24], [1.08, 4.15, 8.2], [-0.27, 6.49, 8.17], [1.04, 8.85, 8.21], [-0.29, 11.21, 8.26], [5.18, 1.77, 8.19], [3.78, 4.14, 8.18], [2.4, 6.49, 8.35], [3.75, 8.84, 8.21], [2.43, 11.19, 8.19], [7.9, 1.79, 8.2], [6.52, 4.13, 8.18], [5.13, 6.46, 8.19], [6.49, 8.84, 8.22], [5.14, 11.17, 8.33], [10.62, 1.78, 8.23], [9.24, 4.15, 8.23], [7.88, 6.52, 8.26], [-4.37, 8.83, 8.23], [-5.76, 11.22, 8.21], [-0.29, 1.75, 8.25], [-1.63, 4.14, 8.15], [-3.07, 6.54, 8.21], [-0.35, 8.02, 10.34], [3.9, 0.89, 10.32], [2.43, 3.33, 10.34], [0.96, 5.62, 10.54], [2.28, 8.02, 10.69], [0.85, 10.35, 10.59], [6.7, 1.02, 10.4], [5.19, 3.27, 10.42], [3.8, 5.55, 10.49], [5.04, 7.99, 10.34], [3.71, 10.35, 10.65], [9.27, 0.98, 10.33], [7.92, 3.37, 10.43], [6.51, 5.68, 10.38], [7.81, 8.11, 10.51], [6.53, 10.42, 10.52], [11.87, 0.93, 10.48], [10.66, 3.4, 10.43], [9.2, 5.8, 10.5], [-2.99, 8.21, 10.47], [-4.41, 10.43, 10.33], [1.17, 1.04, 10.52], [-0.25, 3.26, 10.4], [-1.69, 5.79, 10.24]], "top_of_the_easiest_route_A": [[5.61, 6.45, 21.14], [5.18, 9.52, 21.12], [2.74, 7.61, 21.11], [4.51, 7.86, 21.19], [11.26, 1.14, 21.0], [6.98, 1.46, 20.96], [1.95, 9.21, 21.02], [-1.27, 10.36, 20.98], [5.24, 1.58, 21.0], [2.8, -0.15, 21.0], [4.52, 0.0, 20.96], [4.64, 4.96, 21.06], [0.15, 5.29, 21.01], [2.03, 1.41, 20.97], [-1.24, 2.53, 21.11], [-1.59, 5.54, 21.11], [9.57, 3.73, 21.11], [-2.28, 3.93, 21.22], [-2.25, 8.92, 20.96], [6.96, 9.41, 21.05], [8.92, 5.37, 21.01], [7.89, 1.44, 22.43], [1.34, 10.04, 22.41], [10.64, 0.28, 22.38], [8.87, -0.08, 22.37], [2.16, 6.59, 22.36], [6.79, 6.45, 22.38], [4.59, 10.53, 22.36], [1.22, 5.18, 22.38], [1.6, 2.21, 22.44], [4.23, 4.0, 22.45], [2.43, 3.82, 22.38], [-4.42, 10.78, 22.41], [-0.33, 10.41, 22.4], [4.72, 2.36, 22.41], [-5.6, 9.54, 22.44], [8.48, 6.34, 22.39], [-2.73, 8.15, 22.43], [-4.55, 8.06, 22.38], [9.01, 2.8, 22.5], [-0.15, 2.51, 22.5], [-2.12, 6.49, 22.5], [-5.7, 11.15, 1.58], [-0.18, 1.79, 1.44], [-1.62, 4.13, 1.64], [-2.97, 6.34, 1.38], [-4.31, 8.73, 1.58], [-3.0, 11.2, 1.44], [2.47, 1.74, 1.69], [0.95, 4.2, 1.37], [-0.32, 6.56, 1.46], [-1.6, 8.89, 1.68], [-0.25, 11.19, 1.43], [5.17, 1.8, 1.44], [3.69, 4.16, 1.59], [2.48, 6.6, 1.52], [1.13, 8.88, 1.57], [2.54, 11.29, 1.57], [7.84, 1.79, 1.68], [6.49, 4.16, 1.58], [5.15, 6.51, 1.66], [3.84, 8.86, 1.64], [5.26, 11.12, 1.53], [10.74, 1.87, 1.39], [9.22, 4.05, 1.47], [7.77, 6.46, 1.53], [6.52, 8.82, 1.66], [5.79, 6.25, 12.46], [5.26, 9.47, 12.44], [3.24, 6.86, 12.52], [4.8, 7.77, 12.47], [11.49, 0.98, 12.54], [6.85, 1.27, 12.52], [2.23, 9.62, 11.99], [-0.86, 9.38, 12.27], [5.24, 1.8, 12.37], [-4.15, 11.5, 12.4], [4.33, 0.25, 12.1], [4.26, 5.35, 12.64], [0.17, 5.3, 12.48], [1.7, 1.18, 12.48], [-1.23, 2.42, 12.52], [-1.55, 5.46, 12.46], [9.41, 3.69, 12.36], [-2.34, 3.79, 12.4], [-2.39, 8.67, 12.48], [7.03, 9.27, 12.36], [9.06, 5.36, 12.52], [7.99, 1.37, 13.78], [1.65, 10.12, 13.68], [10.85, 0.12, 13.84], [9.08, -0.03, 13.74], [2.25, 6.69, 13.92], [6.65, 6.23, 13.94], [4.76, 10.28, 13.89], [1.17, 5.27, 13.85], [1.49, 2.23, 13.8], [3.93, 4.12, 13.87], [2.22, 3.84, 13.76], [-4.5, 10.63, 13.87], [-0.13, 10.0, 13.72], [4.72, 2.56, 13.85], [-5.56, 9.24, 13.8], [8.39, 6.16, 13.86], [-2.86, 7.88, 13.88], [-4.6, 7.79, 13.85], [9.0, 2.82, 13.84], [-0.23, 2.53, 13.91], [-2.08, 6.31, 13.9], [5.58, 6.33, 15.32], [5.26, 9.41, 15.31], [2.77, 7.62, 15.28], [4.55, 7.78, 15.25], [11.34, 0.99, 15.29], [7.03, 1.4, 15.26], [2.1, 9.26, 15.18], [-1.21, 10.22, 15.16], [5.27, 1.59, 15.23], [-4.0, 11.54, 15.26], [4.57, -0.06, 15.12], [4.5, 4.93, 15.32], [0.2, 5.32, 15.32], [2.03, 1.38, 15.26], [-1.25, 2.44, 15.32], [-1.56, 5.47, 15.33], [9.54, 3.68, 15.28], [-2.29, 3.86, 15.29], [-2.27, 8.81, 15.26], [7.02, 9.26, 15.27], [8.85, 5.3, 15.32], [8.02, 1.4, 16.7], [1.56, 10.11, 16.64], [10.83, 0.14, 16.72], [9.06, -0.04, 16.68], [2.24, 6.8, 16.74], [6.57, 6.35, 16.76], [4.76, 10.29, 16.74], [1.22, 5.34, 16.73], [1.54, 2.27, 16.7], [4.02, 4.07, 16.74], [2.26, 3.89, 16.72], [-4.53, 10.7, 16.7], [-0.22, 10.26, 16.62], [4.77, 2.45, 16.69], [-5.57, 9.25, 16.71], [8.34, 6.19, 16.73], [-2.77, 7.99, 16.72], [-4.54, 7.81, 16.73], [9.04, 2.84, 16.74], [-0.23, 2.44, 16.74], [-2.04, 6.37, 16.75], [5.57, 6.4, 18.2], [5.24, 9.45, 18.19], [2.76, 7.64, 18.18], [4.52, 7.83, 18.2], [11.34, 1.01, 18.15], [7.02, 1.43, 18.14], [2.02, 9.26, 18.12], [-1.22, 10.31, 18.09], [5.25, 1.6, 18.13], [-4.03, 11.56, 18.14], [4.53, -0.02, 18.09], [4.54, 4.94, 18.18], [0.22, 5.36, 18.17], [2.02, 1.41, 18.15], [-1.23, 2.46, 18.19], [-1.55, 5.52, 18.2], [9.55, 3.72, 18.18], [-2.27, 3.9, 18.21], [-2.25, 8.86, 18.13], [7.02, 9.29, 18.16], [8.81, 5.33, 18.18], [8.02, 1.43, 19.57], [1.52, 10.13, 19.56], [10.82, 0.18, 19.59], [9.06, -0.01, 19.62], [2.26, 6.79, 19.61], [6.56, 6.42, 19.63], [4.73, 10.33, 19.61], [1.21, 5.36, 19.6], [1.53, 2.3, 19.58], [4.04, 4.1, 19.62], [2.26, 3.93, 19.64], [-4.54, 10.72, 19.58], [-0.24, 10.32, 19.54], [4.75, 2.48, 19.57], [-5.6, 9.3, 19.61], [8.33, 6.22, 19.6], [-2.78, 8.02, 19.58], [-4.55, 7.85, 19.64], [9.05, 2.88, 19.64], [-0.25, 2.47, 19.63], [-2.04, 6.4, 19.63], [-4.34, 10.41, 3.75], [1.07, 1.01, 3.8], [-0.28, 3.36, 3.79], [-1.62, 5.73, 3.78], [-2.98, 8.06, 3.81], [-1.63, 10.47, 3.75], [3.85, 0.98, 3.75], [2.42, 3.35, 3.83], [1.07, 5.71, 3.63], [-0.26, 8.07, 3.79], [1.1, 10.46, 3.75], [6.49, 0.98, 3.75], [5.14, 3.35, 3.75], [3.76, 5.72, 3.79], [2.43, 8.09, 3.77], [3.83, 10.47, 3.78], [9.26, 1.04, 3.83], [7.9, 3.37, 3.79], [6.53, 5.69, 3.8], [5.16, 8.07, 3.82], [6.54, 10.44, 3.81], [11.97, 1.04, 3.64], [10.61, 3.38, 3.8], [9.27, 5.7, 3.64], [7.9, 8.04, 3.77], [-3.01, 9.66, 5.98], [2.41, 0.24, 5.98], [1.04, 2.59, 6.0], [-0.25, 4.95, 5.94], [-1.62, 7.31, 5.99], [-0.28, 9.66, 5.99], [5.16, 0.24, 6.01], [3.8, 2.58, 5.98], [2.42, 4.96, 5.98], [1.11, 7.31, 5.99], [2.44, 9.66, 5.98], [7.88, 0.24, 5.99], [6.54, 2.58, 5.98], [5.14, 4.92, 5.96], [3.79, 7.3, 6.01], [5.17, 9.64, 6.02], [10.62, 0.23, 6.01], [9.27, 2.61, 6.03], [7.88, 4.96, 5.99], [6.52, 7.29, 6.01], [-5.71, 9.65, 5.97], [-0.31, 0.24, 6.01], [-1.64, 2.58, 5.98], [-3.01, 4.97, 5.97], [-4.38, 7.3, 5.95], [-1.64, 8.93, 8.23], [-3.02, 11.24, 8.13], [2.38, 1.82, 8.2], [1.06, 4.18, 8.24], [-0.24, 6.53, 8.15], [1.09, 8.88, 8.17], [-0.26, 11.25, 8.25], [5.18, 1.82, 8.17], [3.79, 4.16, 8.16], [2.41, 6.51, 8.35], [3.78, 8.85, 8.2], [2.46, 11.23, 8.17], [7.92, 1.83, 8.22], [6.53, 4.16, 8.18], [5.15, 6.48, 8.18], [6.51, 8.86, 8.22], [5.14, 11.17, 8.33], [10.67, 1.86, 8.29], [9.26, 4.19, 8.23], [7.9, 6.55, 8.26], [-4.36, 8.87, 8.22], [-5.77, 11.27, 8.2], [-0.33, 1.85, 8.36], [-1.62, 4.27, 8.09], [-3.07, 6.57, 8.19], [-0.28, 8.12, 10.38], [3.78, 1.07, 10.26], [2.47, 3.36, 10.3], [0.92, 5.62, 10.55], [2.31, 7.95, 10.69], [1.16, 10.42, 10.41], [5.15, -1.11, 10.49], [5.23, 3.3, 10.42], [3.79, 5.57, 10.47], [5.08, 7.98, 10.33], [3.76, 10.29, 10.68], [6.76, 1.02, 10.45], [8.02, 3.37, 10.41], [6.54, 5.69, 10.37], [7.83, 8.11, 10.5], [6.57, 10.4, 10.49], [11.9, 0.81, 10.54], [9.3, 1.0, 10.35], [9.21, 5.84, 10.52], [-3.01, 8.22, 10.56], [-4.4, 10.51, 10.3], [1.13, 1.1, 10.48], [-1.76, 3.36, 10.4], [-1.71, 5.96, 10.24]]}, "run_times": ["search for forms and paths on the learned potential PET-MAD, 2 runs (292 to 294 atoms): 5,946 to 31,803 s each on 16 vCPUs (AMD EPYC, Intel Xeon).", "r²SCAN relaxations of forms, paths and saddles in the DFT code, 74 runs (292 to 294 atoms): 422 to 7,985 s each on 16 vCPUs (AMD EPYC, AMD EPYC 9755, Intel Xeon, Intel Xeon 6975P-C, Intel Xeon Platinum 8375C, Intel Xeon Platinum 8488C).", "search for forms and paths on the learned potential PET-MAD, 16 runs (107 to 294 atoms): 2 to 7,173 s each on 8 vCPUs (AMD EPYC, Intel Xeon).", "r²SCAN single point, with a search for lower electronic states, in the DFT code, 38 runs (109 to 294 atoms): 43 to 144 s each on one H100.", "PBEsol stresses of the perfect crystal, for its lattice, in the DFT code (1 atoms): 5 s on 16 vCPUs (AMD EPYC).", "PBEsol single point, with a search for lower electronic states, in the DFT code, 5 runs (292 to 294 atoms): 44 to 51 s each on one H100.", "RPBE stresses of the perfect crystal, for its lattice, in the DFT code (1 atoms): 5 s on 16 vCPUs (AMD EPYC).", "RPBE single point, with a search for lower electronic states, in the DFT code, 5 runs (292 to 294 atoms): 49 to 56 s each on one H100.", "r²SCAN single point, with a search for lower electronic states, in the DFT code, 6 runs (107 to 293 atoms): 40 to 99 s each on one H200.", "PBEsol single point, with a search for lower electronic states, in the DFT code, 6 runs (107 to 293 atoms): 20 to 51 s each on one H200.", "RPBE single point, with a search for lower electronic states, in the DFT code, 6 runs (107 to 293 atoms): 21 to 45 s each on one H200.", "r²SCAN relaxations of forms, paths and saddles in the DFT code, 5 runs (107 to 109 atoms): 592 to 1,720 s each on 8 vCPUs (AMD EPYC)."]}